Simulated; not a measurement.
{"formula": "TiAgAl", "space_group": "Imma", "property": "magnetocrystalline anisotropy and orbital moments", "method": {"name": "r²SCAN with spin–orbit coupling, in the projected form, by second variation, summed by tetrahedra", "program": "dft", "known_error": "On 20 ferromagnetic metals in our tests, given their measured structures and orders, it had the measured easy direction for 16 and the anisotropy constant within a factor of two for 10, but another order can reverse its sign. r²SCAN has no unique form for spins that can tilt. On 60 random magnets with small cells, in the DFT code but with smearing, older PAW data and coarser k-meshes, the spin–orbit part in its multicollinear form, which we trust less, differed from the projected form's by a median of 21%, and had the other sign for 6. In the projected form, second variation came within 10% of self-consistent runs for 56 of the 58 of those that had both."}, "notes": ["The anisotropy field is 2K/M, the magnetic hardness is √(K/μ₀M²), and the bound on the energy product is for a coercivity as large as that field.", "The anisotropy is for 0 K, and includes the dipolar energy. We haven't tested the orbital moments against measurements.", "The remaining notes are on the crystal's structure and ground state.", "r²SCAN can give a metal moments that are too large, or that the real one lacks, and can choose the wrong order."], "values": {"anisotropy_constant_MJ_per_m3": 0.12, "anisotropy_energy_meV_per_magnetic_atom": 0.036, "easy_axis": "a", "hard_axis": "c", "direction_is_clear_of_the_k_point_error": true, "anisotropy_field_T": 0.87, "magnetic_hardness_parameter": 1.15, "bound_on_the_energy_product_kJ_per_m3": 22, "spin_magnetisation_T": 0.33, "orbital_moments_μB": {"spins along a": {"Ti": -0.016, "Ag": 0.004}, "spins along b": {"Ti": -0.017, "Ag": 0.002}}}, "structure": {"cell": {"a": 5.296, "b": 5.244, "c": 7.241}, "sites": [["Ti", "4e", 0, 0.25, 0.6292], ["Ag", "4c", 0.25, 0.25, 0.25], ["Al", "4a", 0, 0, 0]], "relaxed_in": "r²SCAN", "starting_structure": "a guess, made by putting other elements into a known structure and scaling its cell"}, "ground_state": {"method": "r²SCAN", "program": "dft", "energy_above_hull_meV_per_atom": 114, "magnetic_order": "ferromagnetic"}, "notes_on_the_results": {"notes": ["Spin–orbit coupling is added to the collinear state by second variation. In r²SCAN the spin moments within atomic spheres are Ti 1.11, Ag 0.04 μB.", "The easiest direction is a. Spins along b cost 0.0361 meV per magnetic atom more, and along c, the hardest, 0.0505. The barrier between the first two is K = 0.115 MJ/m³, to within about 0.024 from the k-points and how they are summed.", "In meV per magnetic atom, the energy along b less that along a is made of +0.0328 from spin–orbit coupling in second variation with smearing, +0.0037 from removing the smearing and −0.0003 from the dipolar fields between the atoms (without a sample's shape). Half the change in each element's spin–orbit energy is Ti −0.0173, Ag +0.0474, Al +0.0015. That splits what two elements cause together equally between them, and would add up to the first part if second order were exact.", "Orbital moments are means over a site's atoms, projected on orthogonalised (Löwdin) atomic orbitals, in second variation, and positive where parallel to the atom's spin.", "The dipolar part is summed over the spin density of the run without spin–orbit coupling. It leaves out each atom's field on itself, taking an atom to be all the points that lie nearest to it. With touching spheres as the atoms, it would be −0.0004 meV per magnetic atom, in place of −0.0003.", "In its projected form, r²SCAN sees the spin density only along the direction that is being tested, so a tilt of the spins away from that direction has no exchange field.", "The finest k-mesh has 2,744 points. The directions' energies are summed on it by tetrahedra, which have no smearing but converge more slowly with the k-mesh. The density, the spin and orbital moments and the elements' shares have a Gaussian smearing of 0.1 eV. The PAW data and the cutoff, of 462 eV, are the defaults of the DFT code."]}, "run_times": {"this_property": ["r²SCAN single point (6 atoms, 7×7×7 k-mesh, spin-polarised): 12 s on 4 vCPUs (Intel Xeon).", "NumPy and SciPy, dipolar sum over the spin density: 3 s on 4 vCPUs (Intel Xeon).", "r²SCAN single point with force-theorem magnetic anisotropy, continued from the converged state (6 atoms, 7×7×7 k-mesh, 14×14×14 k-mesh for the non-self-consistent bands, spin-polarised): 1.8 min on 4 vCPUs (Intel Xeon).", "Together these used 8.2 vCPU-minutes."]}}